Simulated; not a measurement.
{"material": "Fd-3m LiZn(111) on Pbcn AlTaO₄(010)", "family": "metals on semiconductors and insulators", "design": {"substrate": "AlTaO4", "film": "LiZn", "fit": 1}, "method": "One abrupt interface between two stoichiometric slabs in vacuum, at 0 K, with the film strained to the substrate. Indices are on the axes of each space group's standard setting. Each crystal was relaxed beforehand in r²SCAN+rVV10 in VASP. The learned potential PET-MAD ranked its faces and endings, and with D3 chose the arrangement, and but for magnetic metals and some other magnets set the film's thinning and inner displacements and each slab's far face, which DFT holds as they are. r²SCAN+rVV10 in our DFT code (PAW, 480 eV, dipole correction) relaxed up to 6 Å on each side of the interface, and the same atoms of each slab alone, for up to three pairs of endings. The values are those of the pair with the highest work of separation less the cost of its two cuts, which is the potential's less what the bare slabs gain in DFT. Band edges are those of the unstrained bulk crystals in HSE06, plus any spin–orbit shift from r²SCAN in VASP, lined up by the atoms' potentials in each slab's middle, and followed to the interface along any field there.", "check_against_measurements": {"summary": "The barriers were compared with published measurements on 249 pairs, whatever face was measured and with a pair's two barriers related by its measured gap, and were 0.45 eV off for electrons and 0.53 for holes (root mean square), with the largest misses on wide gaps. Their differences between two substrates under one metal beat predicting none, though for electrons only narrowly without the gaps of over 5 eV, but those between two metals on one substrate didn't: they were 0.44 eV off against 0.38, though 70% of those measured at 0.2 eV or more had the right sign. The works were compared with those of 62 pairs, mostly from liquid drops on ceramics or glass and then raised by 28% (the median by which the solid metals' calculated surface energies exceed their liquids' measured surface tensions), and were 0.76 J/m² too high on average, most of all on nitrides, SiC and diamond, and their differences were worse than predicting none (1.04 against 0.54 J/m²). The dipole is unchecked. Where two metals' barriers were calculated to differ by 0.65 eV or more, the measured difference was typically a third of that, so a ranking of metals is the calculation's, and may not hold in real contacts. The 25 electron barriers that were calculated at 0.6 eV or less, with 1.5 eV or more for holes, were 0.5 eV too low on average. About a fifth of the library was added after this comparison: most of its magnets, ordered alloys and semimetals, every crystal of over 24 atoms, and those with Pr, Nd or a noble gas. Eleven electron barriers with those metals, seven of them Cr's, were then 0.77 eV off, or 0.43 without Cr on BN, which was 2.2 eV too low. Three more were stopped unfinished.", "properties": {"electron barrier": {"bar": "missed, with an error in a change of substrate of 0.63 eV, against a bar of 0.40 and 1.31 for predicting no change", "least_change_taken_as_resolved": "0.65 eV"}, "hole barrier": {"bar": "missed, with an error in a change of substrate of 0.80 eV, against a bar of 0.40 and 1.71 for predicting no change", "least_change_taken_as_resolved": "0.8 eV"}}, "failed": {"a barrier's change between two metals on one substrate": "an error of 0.44 eV, against a bar of 0.40 and 0.38 for predicting no change", "work of separation": "an error in a change of 1.04 J/m², against a bar of 0.45 and 0.54 for predicting no change"}}, "known_limit": "Against measurements of liquid metals on crystals with a gap, this method's works of separation did worse than predicting no change. They are those of ideal, clean faces, and can be many times the measured ones, above all on diamond, SiC and nitrides.", "warnings": ["Nothing tests how far the two crystals would react in time, or whether this interface could be grown. Other faces, endings or oxygen contents can give very different values."], "caution": "Some of these results are doubtful; see the notes after them.", "substrate": {"formula": "AlTaO4", "space_group": "Pbcn", "lattice_lengths_A": [4.462, 11.259, 4.749], "face": "(010)", "cells_in_the_ending": 1, "outer_planes_before_relaxing": "AlO₂, TaO₂ at 1.4 Å, TaO₂ at 2.9 Å", "on_the_relaxed_bare_face": "each element's outermost atom lies at a depth of 0.0 Å for O, 0.4 Å for Al and 1.2 Å for Ta", "hse06_gap_eV": 4.98, "r2scan_rvv10_gap_without_spin_orbit_coupling_eV": 3.94, "spin_orbit_coupling_included": true, "bare_ionisation_energy_eV": 7.74, "bare_electron_affinity_eV": 2.76}, "film": {"formula": "LiZn", "space_group": "Fd-3m", "lattice_lengths_A": [6.076, 6.076, 6.076], "face": "(111)", "cells_in_the_ending": 1, "outer_planes_before_relaxing": "Li, Zn at 0.9 Å, Zn at 1.8 Å, Li at 2.6 Å", "on_the_relaxed_bare_face": "each element's outermost atom lies at a depth of 0.0 Å for Li and 1.2 Å for Zn", "note": "The lattice lengths are the unstrained crystal's, and the bare levels the strained film's.", "bare_work_function_eV": 2.98}, "fit": "4 cells of LiZn(111) on 3 of AlTaO₄(010), with [10-1] along [100], in 63.6 Å² and 208 atoms; the film is strained by +3.9% and −4.3% in the plane and +0.6% along its normal", "values": {"electron_barrier_eV": 0.62, "hole_barrier_eV": 4.36, "work_of_separation_J_per_m2": 1.1, "shortest_distance_across_A": 1.89, "interface_dipole_eV": -0.39}, "standard_errors": {}, "definitions": {"electron_barrier_eV": "The substrate's conduction edge less the Fermi level.", "hole_barrier_eV": "The Fermi level less the substrate's valence edge.", "work_of_separation_J_per_m2": "The energy to part the interface into two relaxed slabs, with the film still strained.", "shortest_distance_across_A": "The shortest distance between an atom of the substrate and one of the film.", "interface_dipole_eV": "How far joining raises the film's levels against the substrate's, from where a common vacuum level puts them."}, "search": ["the learned potential PET-MAD, with D3's dispersion, relaxed 32 placings, and has a work of separation of 1.39 J/m² for this one", "AlTaO₄ ends, before relaxing and in one cell of its face, in AlO₂, TaO₂ at 1.4 Å, TaO₂ at 2.9 Å", "LiZn ends, before relaxing and in one cell of its face, in Li, Zn at 0.9 Å, Zn at 1.8 Å, Li at 2.6 Å"], "other_endings": [], "bonding": "shortest distance across 1.89 Å (Li–O, the film's atom first); contacts within 1.17 times their covalent radii and 0.7 Å of both atoms' shortest: Li–O 11.0 per nm² at 1.89–2.16 Å, Zn–Al 1.6 per nm² at 2.68 Å", "structure": {"cell_A": [[4.462, 0.0, 0.0], [0.0, 14.246, 0.0], [0.0, 0.0, 50.4]], "symbols": "O O Al Ta O O O O Ta Al O O O O Al Ta O O O O Ta Al O O O O Al Ta O O O O Ta Al O O O O Al Ta O O O O Ta Al O O O O Al Ta O O O O Ta Al O O O O Al Ta O O O O Ta Al O O O O Al Ta O O O O Ta Al O O O O Al Ta O O O O Ta Al O O O O Al Ta O O O O Ta Al O O O O Al Ta O O O O Ta Al O O O O Al Ta O O O O Ta Al O O O O Al Ta O O O O Ta Al O O Li Zn Zn Li Li Zn Zn Li Li Zn Zn Li Li Zn Zn Li Li Zn Zn Li Li Zn Zn Li Li Zn Zn Li Li Zn Zn Li Li Zn Zn Li Li Zn Zn Li Li Zn Zn Li Li Zn Zn Li Li Zn Zn Li Li Zn Zn Li Li Zn Zn Li Li Zn Zn Li", "substrate_atoms": 144, "positions_from_the_learned_potential_A": [[1.18, 4.62, 7.13], [3.28, 2.5, 7.13], [0.0, 1.19, 7.49], [2.23, 3.56, 8.31], [0.96, 2.09, 8.67], [3.5, 0.29, 8.67], [1.24, 4.4, 10.05], [3.22, 2.72, 10.05], [4.46, 1.19, 10.35], [2.23, 3.56, 11.41], [1.19, 2.02, 11.55], [3.27, 0.36, 11.55], [3.27, 2.74, 12.83], [1.19, 4.39, 12.83], [2.23, 1.19, 12.92], [0.0, 3.56, 14.08], [3.24, 0.39, 14.3], [1.22, 1.99, 14.3], [3.45, 2.76, 15.71], [1.01, 4.36, 15.71], [2.23, 1.19, 15.92], [0.0, 3.56, 17.09], [3.42, 0.36, 17.18], [1.04, 2.01, 17.18], [1.04, 4.39, 18.46], [3.42, 2.74, 18.46], [0.0, 1.19, 18.55], [2.23, 3.56, 19.71], [1.01, 1.99, 19.93], [3.45, 0.39, 19.93], [1.22, 4.36, 21.34], [3.24, 2.76, 21.34], [0.0, 1.19, 21.55], [2.23, 3.56, 22.72], [1.19, 2.01, 22.81], [3.27, 0.36, 22.81], [3.29, 2.75, 24.13], [1.19, 4.38, 24.13], [2.24, 1.21, 24.16], [0.0, 3.58, 25.35], [3.28, 0.38, 25.56], [1.29, 2.0, 25.62], [3.57, 2.66, 27.05], [0.95, 4.45, 27.01], [2.31, 1.15, 27.2], [0.03, 3.61, 28.31], [3.41, 0.15, 28.53], [1.3, 2.17, 28.47], [1.18, 9.37, 7.13], [3.28, 7.25, 7.13], [0.0, 5.94, 7.49], [2.23, 8.31, 8.31], [0.96, 6.83, 8.67], [3.5, 5.04, 8.67], [1.24, 9.15, 10.05], [3.22, 7.47, 10.05], [4.46, 5.94, 10.35], [2.23, 8.31, 11.41], [1.19, 6.77, 11.55], [3.27, 5.1, 11.55], [3.27, 7.49, 12.83], [1.19, 9.13, 12.83], [2.23, 5.94, 12.92], [0.0, 8.31, 14.08], [3.24, 5.14, 14.3], [1.22, 6.74, 14.3], [3.45, 7.51, 15.71], [1.01, 9.11, 15.71], [2.23, 5.94, 15.92], [0.0, 8.31, 17.09], [3.42, 5.11, 17.18], [1.04, 6.76, 17.18], [1.04, 9.13, 18.46], [3.42, 7.49, 18.46], [0.0, 5.94, 18.55], [2.23, 8.31, 19.71], [1.01, 6.74, 19.93], [3.45, 5.14, 19.93], [1.22, 9.11, 21.34], [3.24, 7.51, 21.34], [0.0, 5.94, 21.55], [2.23, 8.31, 22.72], [1.19, 6.76, 22.81], [3.27, 5.11, 22.81], [3.26, 7.49, 24.13], [1.17, 9.13, 24.13], [2.23, 5.93, 24.17], [4.45, 8.31, 25.35], [3.23, 5.12, 25.59], [1.21, 6.76, 25.58], [3.46, 7.48, 27.05], [0.9, 9.2, 27.04], [2.19, 5.99, 27.23], [4.4, 8.38, 28.37], [3.22, 4.94, 28.47], [1.11, 6.92, 28.52], [1.18, 14.12, 7.13], [3.28, 12.0, 7.13], [0.0, 10.69, 7.49], [2.23, 13.06, 8.31], [0.96, 11.58, 8.67], [3.5, 9.79, 8.67], [1.24, 13.9, 10.05], [3.22, 12.22, 10.05], [4.46, 10.68, 10.35], [2.23, 13.06, 11.41], [1.19, 11.52, 11.55], [3.27, 9.85, 11.55], [3.27, 12.24, 12.83], [1.19, 13.88, 12.83], [2.23, 10.68, 12.92], [0.0, 13.06, 14.08], [3.24, 9.88, 14.3], [1.22, 11.48, 14.3], [3.45, 12.26, 15.71], [1.01, 13.86, 15.71], [2.23, 10.68, 15.92], [0.0, 13.06, 17.09], [3.42, 9.86, 17.18], [1.04, 11.51, 17.18], [1.04, 13.88, 18.46], [3.42, 12.24, 18.46], [0.0, 10.68, 18.55], [2.23, 13.06, 19.71], [1.01, 11.48, 19.93], [3.45, 9.88, 19.93], [1.22, 13.86, 21.34], [3.24, 12.26, 21.34], [0.0, 10.68, 21.55], [2.23, 13.06, 22.72], [1.19, 11.51, 22.81], [3.27, 9.86, 22.81], [3.26, 12.23, 24.1], [1.22, 13.9, 24.11], [2.22, 10.67, 24.14], [0.0, 13.06, 25.27], [3.19, 9.87, 25.58], [1.21, 11.5, 25.54], [3.49, 12.2, 26.94], [1.03, 13.89, 26.99], [2.18, 10.7, 27.16], [0.03, 12.99, 28.17], [3.19, 9.76, 28.46], [1.17, 11.66, 28.54], [0.02, 5.78, 43.27], [2.25, 4.64, 42.07], [0.02, 3.52, 41.59], [0.02, 5.91, 40.57], [2.25, 4.77, 39.57], [0.02, 3.63, 38.85], [0.02, 6.06, 37.94], [2.25, 4.88, 37.06], [0.01, 3.67, 36.18], [0.01, 6.05, 35.3], [2.25, 4.92, 34.48], [0.03, 3.83, 33.61], [4.42, 6.25, 32.51], [2.19, 5.02, 31.86], [0.03, 3.75, 31.03], [2.24, 3.4, 29.69], [2.25, 2.22, 43.27], [0.02, 1.08, 42.07], [2.25, 14.2, 41.59], [2.25, 2.35, 40.57], [0.02, 1.21, 39.57], [2.25, 0.07, 38.85], [2.25, 2.5, 37.94], [0.02, 1.31, 37.06], [2.24, 0.11, 36.18], [2.25, 2.49, 35.3], [0.02, 1.37, 34.54], [2.26, 0.21, 33.7], [2.29, 2.65, 32.63], [0.06, 1.5, 32.07], [2.3, 0.34, 31.23], [0.07, 1.25, 29.59], [0.02, 12.91, 43.27], [2.25, 11.77, 42.07], [0.02, 10.64, 41.59], [0.02, 13.03, 40.57], [2.25, 11.89, 39.57], [0.02, 10.76, 38.85], [0.02, 13.18, 37.94], [2.25, 12.0, 37.06], [0.01, 10.8, 36.18], [0.01, 13.17, 35.3], [2.25, 12.02, 34.47], [0.02, 10.88, 33.67], [0.03, 13.33, 32.56], [2.24, 12.16, 31.92], [4.43, 11.13, 31.22], [2.13, 10.41, 29.88], [2.25, 9.35, 43.27], [0.02, 8.21, 42.07], [2.25, 7.08, 41.59], [2.25, 9.47, 40.57], [0.02, 8.33, 39.57], [2.25, 7.19, 38.85], [2.25, 9.62, 37.94], [0.02, 8.44, 37.06], [2.24, 7.23, 36.18], [2.25, 9.61, 35.3], [4.44, 8.45, 34.37], [2.19, 7.31, 33.57], [2.22, 9.68, 32.56], [0.01, 8.61, 31.31], [2.23, 7.43, 30.92], [4.4, 5.95, 29.71]], "relaxed_positions_A": [[1.18, 4.62, 7.13], [3.28, 2.5, 7.13], [0.0, 1.19, 7.49], [2.23, 3.56, 8.31], [0.96, 2.09, 8.67], [3.5, 0.29, 8.67], [1.24, 4.4, 10.05], [3.22, 2.72, 10.05], [4.46, 1.19, 10.35], [2.23, 3.56, 11.41], [1.19, 2.02, 11.55], [3.27, 0.36, 11.55], [3.27, 2.74, 12.83], [1.19, 4.39, 12.83], [2.23, 1.19, 12.92], [0.0, 3.56, 14.08], [3.24, 0.39, 14.3], [1.22, 1.99, 14.3], [3.45, 2.76, 15.71], [1.01, 4.36, 15.71], [2.23, 1.19, 15.92], [0.0, 3.56, 17.09], [3.42, 0.36, 17.18], [1.04, 2.01, 17.18], [1.04, 4.39, 18.46], [3.42, 2.74, 18.46], [0.0, 1.19, 18.55], [2.23, 3.56, 19.71], [1.01, 1.99, 19.93], [3.45, 0.39, 19.93], [1.22, 4.36, 21.34], [3.24, 2.76, 21.34], [0.0, 1.19, 21.55], [2.23, 3.56, 22.72], [1.19, 2.01, 22.81], [3.27, 0.36, 22.81], [3.29, 2.74, 24.11], [1.19, 4.38, 24.11], [2.24, 1.21, 24.2], [0.01, 3.58, 25.37], [3.27, 0.38, 25.55], [1.27, 1.99, 25.6], [3.55, 2.68, 27.04], [0.98, 4.41, 27.01], [2.3, 1.15, 27.22], [0.02, 3.61, 28.36], [3.39, 0.15, 28.49], [1.27, 2.12, 28.48], [1.18, 9.37, 7.13], [3.28, 7.25, 7.13], [0.0, 5.94, 7.49], [2.23, 8.31, 8.31], [0.96, 6.83, 8.67], [3.5, 5.04, 8.67], [1.24, 9.15, 10.05], [3.22, 7.47, 10.05], [4.46, 5.94, 10.35], [2.23, 8.31, 11.41], [1.19, 6.77, 11.55], [3.27, 5.1, 11.55], [3.27, 7.49, 12.83], [1.19, 9.13, 12.83], [2.23, 5.94, 12.92], [0.0, 8.31, 14.08], [3.24, 5.14, 14.3], [1.22, 6.74, 14.3], [3.45, 7.51, 15.71], [1.01, 9.11, 15.71], [2.23, 5.94, 15.92], [0.0, 8.31, 17.09], [3.42, 5.11, 17.18], [1.04, 6.76, 17.18], [1.04, 9.13, 18.46], [3.42, 7.49, 18.46], [0.0, 5.94, 18.55], [2.23, 8.31, 19.71], [1.01, 6.74, 19.93], [3.45, 5.14, 19.93], [1.22, 9.11, 21.34], [3.24, 7.51, 21.34], [0.0, 5.94, 21.55], [2.23, 8.31, 22.72], [1.19, 6.76, 22.81], [3.27, 5.11, 22.81], [3.27, 7.49, 24.1], [1.17, 9.13, 24.1], [2.23, 5.93, 24.2], [4.45, 8.31, 25.35], [3.24, 5.12, 25.57], [1.21, 6.76, 25.56], [3.47, 7.51, 27.01], [0.91, 9.19, 27.01], [2.2, 5.99, 27.25], [4.41, 8.38, 28.38], [3.3, 5.05, 28.42], [1.11, 6.92, 28.49], [1.18, 14.12, 7.13], [3.28, 12.0, 7.13], [0.0, 10.69, 7.49], [2.23, 13.06, 8.31], [0.96, 11.58, 8.67], [3.5, 9.79, 8.67], [1.24, 13.9, 10.05], [3.22, 12.22, 10.05], [4.46, 10.68, 10.35], [2.23, 13.06, 11.41], [1.19, 11.52, 11.55], [3.27, 9.85, 11.55], [3.27, 12.24, 12.83], [1.19, 13.88, 12.83], [2.23, 10.68, 12.92], [0.0, 13.06, 14.08], [3.24, 9.88, 14.3], [1.22, 11.48, 14.3], [3.45, 12.26, 15.71], [1.01, 13.86, 15.71], [2.23, 10.68, 15.92], [0.0, 13.06, 17.09], [3.42, 9.86, 17.18], [1.04, 11.51, 17.18], [1.04, 13.88, 18.46], [3.42, 12.24, 18.46], [0.0, 10.68, 18.55], [2.23, 13.06, 19.71], [1.01, 11.48, 19.93], [3.45, 9.88, 19.93], [1.22, 13.86, 21.34], [3.24, 12.26, 21.34], [0.0, 10.68, 21.55], [2.23, 13.06, 22.72], [1.19, 11.51, 22.81], [3.27, 9.86, 22.81], [3.27, 12.23, 24.07], [1.21, 13.9, 24.08], [2.22, 10.67, 24.17], [0.0, 13.06, 25.28], [3.21, 9.87, 25.55], [1.21, 11.5, 25.52], [3.5, 12.2, 26.93], [1.02, 13.88, 26.98], [2.19, 10.7, 27.17], [0.02, 12.98, 28.2], [3.21, 9.77, 28.43], [1.19, 11.64, 28.5], [-0.01, 5.79, 43.39], [2.23, 4.65, 42.19], [-0.0, 3.52, 41.7], [-0.0, 5.92, 40.69], [2.22, 4.78, 39.69], [-0.01, 3.64, 38.97], [-0.01, 6.07, 38.06], [2.22, 4.88, 37.18], [-0.01, 3.68, 36.3], [-0.01, 6.06, 35.42], [2.21, 4.91, 34.57], [-0.03, 3.86, 33.65], [4.42, 6.3, 32.57], [2.16, 5.04, 31.84], [-0.06, 3.77, 31.04], [2.13, 2.93, 30.01], [2.22, 2.23, 43.39], [-0.01, 1.09, 42.19], [2.23, 14.21, 41.7], [2.23, 2.36, 40.69], [-0.01, 1.22, 39.69], [2.22, 0.08, 38.97], [2.22, 2.5, 38.06], [-0.01, 1.32, 37.18], [2.22, 0.12, 36.3], [2.22, 2.5, 35.42], [0.01, 1.36, 34.61], [2.26, 0.19, 33.8], [2.2, 2.68, 32.76], [-0.05, 1.56, 32.1], [2.19, 0.35, 31.32], [0.02, 1.19, 29.63], [-0.01, 12.92, 43.39], [2.23, 11.78, 42.19], [-0.0, 10.65, 41.7], [-0.0, 13.04, 40.69], [2.22, 11.9, 39.69], [-0.01, 10.76, 38.97], [-0.01, 13.19, 38.06], [2.22, 12.01, 37.18], [-0.01, 10.8, 36.3], [-0.01, 13.18, 35.42], [2.24, 11.98, 34.54], [0.0, 10.86, 33.69], [0.01, 13.36, 32.6], [2.24, 12.18, 31.95], [4.44, 11.18, 31.19], [2.17, 10.34, 29.92], [2.22, 9.36, 43.39], [-0.01, 8.22, 42.19], [2.23, 7.09, 41.7], [2.23, 9.48, 40.69], [-0.01, 8.34, 39.69], [2.22, 7.2, 38.97], [2.22, 9.63, 38.06], [-0.01, 8.45, 37.18], [2.22, 7.24, 36.3], [2.22, 9.62, 35.42], [4.44, 8.44, 34.49], [2.18, 7.3, 33.65], [2.22, 9.69, 32.63], [0.05, 8.66, 31.23], [2.29, 7.48, 31.02], [4.43, 6.0, 29.75]], "largest_force_eV_per_A": 0.048}, "notes_on_the_results": {"warnings": ["The joined cell has rearranged, moving an atom of Li in LiZn by 2.3 Å, and another search could end elsewhere."]}, "run_times": ["structure search with the learned potential PET-MAD and D3 (208 atoms): 629 s on 16 vCPUs (AMD EPYC).", "r²SCAN+rVV10 potentials and edges of a bulk crystal in our DFT code (24 atoms): 7 s on 16 vCPUs (AMD EPYC).", "HSE06 band edges of a bulk crystal in our DFT code (24 atoms): 12 s on 60 vCPUs (AMD EPYC).", "r²SCAN+rVV10 relaxation of a slab in our DFT code, 3 runs (64 to 208 atoms): 162 to 973 s each on 16 vCPUs (Intel Xeon).", "r²SCAN+rVV10 single point of a slab in our DFT code, 3 runs (64 to 208 atoms): 51 to 328 s each on 16 vCPUs (Intel Xeon)."]}